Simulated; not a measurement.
{"series": "Covers on the 0.66 nm (112) film of NbP (TaAs type) whose faces are the two unlike sides of one cut, with the upper ending in Nb", "what_changes": "the element on its upper face, at 3.4 atoms per nm²", "about": "These values are gathered from the members' own records, and the series may have further members that aren't given here. A pair of members is compared in the methods that have both. The methods disagree on it if two put it in opposite orders, each by more than any stated margin, and it's otherwise too close to tell if one is within that margin. Signs are counted likewise. A percentage is null where the mean size is within the margin. Agreement between methods doesn't show that they're right.", "quantities": [{"quantity": "the change in the ballistic conductance along [1-10], in % of the bare film's", "methods_and_checks": ["Plane-wave DFT in VASP, for perfect, free-standing cuts through the crystal, relaxed in r²SCAN, and scaled to each other method's lattice. The cover has one atom in each repeat of the bare film, or 3.4 per nm². It's perfectly ordered, so it changes the bands but scatters nothing. Its atoms lie 4.7 Å apart, in rows that are 6.2 Å apart and run at 0° to [1-10] and 90° to [11-1]. PBEsol+SOC has spin–orbit coupling. Sizes are nominal. The ballistic conductance counts the open channels at 300 K, and isn't a resistivity. It hasn't been checked against measurements."], "members": [{"member": "Cl", "note": "It has moments in r²SCAN, unlike the bulk in these runs. r²SCAN tends to overestimate a metal's moments, so they may be too large or spurious. The methods differ by over half on the largest moment, which is part of their spread.", "r²SCAN": 78.0, "PBEsol": -40.0, "RPBE": -21.0, "PBEsol+SOC": -40.0}, {"member": "F", "note": "It has moments in r²SCAN, unlike the bulk in these runs. r²SCAN tends to overestimate a metal's moments, so they may be too large or spurious. The methods differ by over half on the largest moment, which is part of their spread. In r²SCAN two starts ended in different states of the spins. ", "r²SCAN": 114.0, "PBEsol": -38.0, "RPBE": -20.0, "PBEsol+SOC": -38.0}, {"member": "H", "note": "In r²SCAN the conductance changes by over half within 0.1 eV of the chemical potential, so a small error in the levels would move it much. Of the bare film. It has moments in r²SCAN, unlike the bulk in these runs. r²SCAN tends to overestimate a metal's moments, so they may be too large or spurious. Of the bare film. The methods differ by over half on the largest moment, which is part of their spread.", "r²SCAN": 91.0, "PBEsol": -42.0, "RPBE": -27.0, "PBEsol+SOC": -42.0}, {"member": "N", "note": "It has moments in r²SCAN, unlike the bulk in these runs. r²SCAN tends to overestimate a metal's moments, so they may be too large or spurious. The methods differ by over half on the largest moment, which is part of their spread. In PBEsol, RPBE and PBEsol+SOC the conductance changes by over half within 0.1 eV of the chemical potential, so a small error in the levels would move it much.", "r²SCAN": 74.0, "PBEsol": -55.0, "RPBE": -40.0, "PBEsol+SOC": -54.0}, {"member": "O", "note": "Of the bare film. It has moments in r²SCAN, unlike the bulk in these runs. r²SCAN tends to overestimate a metal's moments, so they may be too large or spurious. Of the bare film. The methods differ by over half on the largest moment, which is part of their spread.", "r²SCAN": 58.0, "PBEsol": -57.0, "RPBE": -43.0, "PBEsol+SOC": -57.0}], "agreement": {"margin": 3.0, "all methods": {"on_each_member's_sign": {"agree": 0, "disagree": 5}, "on_each_pair's_order": {"agree": 7, "disagree": 1, "too_close_to_tell": 2}}, "PBEsol against r²SCAN": {"on_each_member's_sign": {"agree": 0, "disagree": 5}, "on_each_pair's_order": {"agree": 7, "disagree": 0, "too_close_to_tell": 3}, "mean_difference": -129.0, "mean_absolute_difference_as_percent_of_the_mean_size": 155.9, "mean_absolute_difference_in_changes_between_members_as_percent_of_their_mean_size": 69.0}, "RPBE against r²SCAN": {"on_each_member's_sign": {"agree": 0, "disagree": 5}, "on_each_pair's_order": {"agree": 7, "disagree": 1, "too_close_to_tell": 2}, "mean_difference": -113.0, "mean_absolute_difference_as_percent_of_the_mean_size": 136.4, "mean_absolute_difference_in_changes_between_members_as_percent_of_their_mean_size": 67.4}, "PBEsol+SOC against r²SCAN": {"on_each_member's_sign": {"agree": 0, "disagree": 5}, "on_each_pair's_order": {"agree": 7, "disagree": 0, "too_close_to_tell": 3}, "mean_difference": -129.0, "mean_absolute_difference_as_percent_of_the_mean_size": 155.7, "mean_absolute_difference_in_changes_between_members_as_percent_of_their_mean_size": 69.0}}}, {"quantity": "the change in the ballistic conductance along [11-1], in % of the bare film's", "methods_and_checks": ["Plane-wave DFT in VASP, for perfect, free-standing cuts through the crystal, relaxed in r²SCAN, and scaled to each other method's lattice. The cover has one atom in each repeat of the bare film, or 3.4 per nm². It's perfectly ordered, so it changes the bands but scatters nothing. Its atoms lie 4.7 Å apart, in rows that are 6.2 Å apart and run at 0° to [1-10] and 90° to [11-1]. PBEsol+SOC has spin–orbit coupling. Sizes are nominal. The ballistic conductance counts the open channels at 300 K, and isn't a resistivity. It hasn't been checked against measurements."], "members": [{"member": "Cl", "note": "It has moments in r²SCAN, unlike the bulk in these runs. r²SCAN tends to overestimate a metal's moments, so they may be too large or spurious. The methods differ by over half on the largest moment, which is part of their spread.", "r²SCAN": 33.0, "PBEsol": -30.0, "RPBE": -35.0, "PBEsol+SOC": -26.0}, {"member": "F", "note": "It has moments in r²SCAN, unlike the bulk in these runs. r²SCAN tends to overestimate a metal's moments, so they may be too large or spurious. The methods differ by over half on the largest moment, which is part of their spread. In r²SCAN two starts ended in different states of the spins. ", "r²SCAN": 24.0, "PBEsol": -26.0, "RPBE": -31.0, "PBEsol+SOC": -23.0}, {"member": "H", "note": "In r²SCAN the conductance changes by over half within 0.1 eV of the chemical potential, so a small error in the levels would move it much. Of the bare film. It has moments in r²SCAN, unlike the bulk in these runs. r²SCAN tends to overestimate a metal's moments, so they may be too large or spurious. Of the bare film. The methods differ by over half on the largest moment, which is part of their spread.", "r²SCAN": 37.0, "PBEsol": -40.0, "RPBE": -42.0, "PBEsol+SOC": -37.0}, {"member": "N", "note": "It has moments in r²SCAN, unlike the bulk in these runs. r²SCAN tends to overestimate a metal's moments, so they may be too large or spurious. The methods differ by over half on the largest moment, which is part of their spread. In PBEsol, RPBE and PBEsol+SOC the conductance changes by over half within 0.1 eV of the chemical potential, so a small error in the levels would move it much.", "r²SCAN": 51.0, "PBEsol": -44.0, "RPBE": -45.0, "PBEsol+SOC": -40.0}, {"member": "O", "note": "Of the bare film. It has moments in r²SCAN, unlike the bulk in these runs. r²SCAN tends to overestimate a metal's moments, so they may be too large or spurious. Of the bare film. The methods differ by over half on the largest moment, which is part of their spread.", "r²SCAN": 49.0, "PBEsol": -37.0, "RPBE": -40.0, "PBEsol+SOC": -32.0}], "agreement": {"margin": 3.0, "all methods": {"on_each_member's_sign": {"agree": 0, "disagree": 5}, "on_each_pair's_order": {"agree": 0, "disagree": 8, "too_close_to_tell": 2}}, "PBEsol against r²SCAN": {"on_each_member's_sign": {"agree": 0, "disagree": 5}, "on_each_pair's_order": {"agree": 0, "disagree": 8, "too_close_to_tell": 2}, "mean_difference": -74.2, "mean_absolute_difference_as_percent_of_the_mean_size": 191.2, "mean_absolute_difference_in_changes_between_members_as_percent_of_their_mean_size": 161.4}, "RPBE against r²SCAN": {"on_each_member's_sign": {"agree": 0, "disagree": 5}, "on_each_pair's_order": {"agree": 0, "disagree": 7, "too_close_to_tell": 3}, "mean_difference": -77.4, "mean_absolute_difference_as_percent_of_the_mean_size": 199.5, "mean_absolute_difference_in_changes_between_members_as_percent_of_their_mean_size": 147.1}, "PBEsol+SOC against r²SCAN": {"on_each_member's_sign": {"agree": 0, "disagree": 5}, "on_each_pair's_order": {"agree": 1, "disagree": 6, "too_close_to_tell": 3}, "mean_difference": -70.4, "mean_absolute_difference_as_percent_of_the_mean_size": 181.4, "mean_absolute_difference_in_changes_between_members_as_percent_of_their_mean_size": 157.1}}}]}